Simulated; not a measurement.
{"reaction": "AlF3 + In(CH3)3 → Al(CH3)F2 + In(CH3)2F", "what": "Exchange of ligands in the gas: F on Al changes places with CH3 on the In of In(CH3)3.", "about": "One reaction of two uncharged molecules in the gas. The first is a precursor for atomic layer or chemical vapour deposition, a fragment of one or the product of its earlier exchanges, and the other a co-reactant, etchant, by-product or radical that it may meet. Such reactions run where doses overlap, and are only analogues of those on a surface. The reaction was listed by rule, so the same pair may react faster in another way, and its molecules may never have been made. Each is taken as a monomer, though some, such as BH3 and many of Al's, dimerise. Formulas show which atoms are joined, and no multiple bonds.", "method": {"program": "PySCF 2.15.1, in Gaussian basis sets with density fitting. Elements beyond Kr have scalar-relativistic core potentials, and lighter ones no relativity.", "search": "The learned potential OrbMol-v2 searched each molecule's shapes, conformers and spins. It sought the path from random guesses with the bonds half made, and by drawing the free molecules together, and followed each saddle down on both sides. Isomers of one complex are taken to interconvert freely.", "structures": "The lowest few forms of each molecule and the lowest path's saddles were relaxed in ωB97X-D3(BJ), in def2-TZVP with def2-SVP on C and H. So were that path's intermediates, and the reactants' complex and the deepest one where the potential binds them by over 34 kJ/mol, in one whole spin. That functional also gave the harmonic vibrations (by finite differences), the dipoles, the Mayer bond orders and the Hirshfeld charges, whose free atoms are spherical, spin-restricted Hartree–Fock ones.", "energies": "Single points on those structures in def2-TZVPD, with no counterpoise correction. ωB97M-V is the main method, and each molecule has the spin that is lowest in it. Open shells are unrestricted, and so is a singlet saddle, pair's complex or molecule with a partly filled d shell, where ωB97X-D3(BJ) finds that lower. Those states were tested for stability only in that functional, from which the others start. The d⁰ molecules of Cr, Ru and Os were tested too, unless a doubt says otherwise, but are taken as open shells only where all four functionals prefer that by 8 kJ/mol or more, since exact exchange favours it. Other singlet molecules are restricted and untested. r²SCAN has no exact exchange, and usually puts barriers too low. Spin–orbit coupling is left out, but for the levels of free O, OH and halogen atoms, which are from separate first-order PBE0 runs in our DFT code.", "CCSD(T)": "On restricted Hartree–Fock orbitals with a frozen core, in def2-TZVPP, plus MP2's change on going to def2-QZVPP. It isn't extrapolated to a complete basis. Transition metals' outer s and p shells, and the d shells of Ga to Br and In to I, are correlated in these valence bases with no counterpoise correction, which overbinds their saddles and complexes (by up to 26 kJ/mol, or 39%, in a few tests in MP2).", "thermal_terms": "Ideal gases at 1 bar, of rigid rotors with unscaled harmonic vibrations, each in one conformer. The entropy of modes under about 100 cm⁻¹ is damped by Grimme's formula. All the methods share these terms.", "rates": "Transition-state theory from the free reactants over each saddle, with Eckart's tunnelling. That is in series with their meeting, as hard spheres 5 Å across, and with the products' parting, by detailed balance with such a meeting (or for a single product, with its falling apart at kT/h). They're forward rates, in the limit of high pressure, with any complex in a steady state. An error of 10 kJ/mol changes one eightfold at 300 °C. The shared entropies' error can be tenfold too, and isn't in the spread."}, "known_errors": ["Against measurements on small molecules, ωB97M-V missed three of our five marks. Its reaction enthalpies are off by 7 kJ/mol on average (8%) in 27 cases with no transition metal, which passed, and by 20 (24%) in 14 with one, which missed. Its 16 rates of abstraction are off threefold on average, which passed. Its 12 other rates are off twentyfold, and their changes between like cases by 106%, which missed. The worst are its only two of transition metals: Ti(NMe2)4 with NH3 is ten million times too slow, for no known reason, and Fe(CO)4 with H2, which changes spin, 20,000 times too fast. Its 20 activation energies are off by 7 kJ/mol (42%), which missed. In that order CCSD(T), which lacks that Ti case, is off by 6%, 16%, elevenfold, eightfold and 21%. Four more cases have no calculated rate. Nearly all the rates are of silanes and germanes, and none is of Mo, W, Ru, Rh or Ir, nor of an exchange between centres, a silylation, an addition to an oxo or a transfer of O.", "In 47 random cases with a rate, most of them small, a separate search from other random starts gave one over ten times higher in 1 (2%), by 300,000 times, and over ten times lower in 2.", "DFT refines only the potential's lowest saddle for a stage, unless that fails. "], "molecules": {"AlF3": {"spin": "singlet", "reacting_bonds": ["Al–F 1.64 Å, order 1.15"], "charges_e": ["Al +0.86"], "dipole_D": 0.0, "symmetry_number": 6}, "In(CH3)3": {"spin": "singlet", "reacting_bonds": ["In–C 2.15 Å, order 1.03"], "charges_e": ["In +0.60"], "dipole_D": 0.01, "symmetry_number": 6}, "Al(CH3)F2": {"spin": "singlet", "reacting_bonds": ["Al–C 1.92 Å, order 1.13"], "charges_e": ["Al +0.73"], "dipole_D": 2.3, "symmetry_number": 2}, "In(CH3)2F": {"spin": "singlet", "reacting_bonds": ["In–F 1.98 Å, order 0.78"], "charges_e": ["In +0.68"], "dipole_D": 3.74, "symmetry_number": 2}}, "reaction_enthalpy_at_298_K_kJ_mol": {"ωB97M-V": 41.7, "PW6B95-D3(BJ)": 38.8, "PBE0-D3(BJ)": 39.2, "r²SCAN-D4": 37.8, "CCSD(T)": 54.8, "range": "17.0 kJ/mol, 40% of their mean size", "signs": "agree"}, "of_which_zero_point_kJ_mol": 1.3, "reaction_entropy_at_298_K_J_mol_K": 6.4, "ωB97M-V_reaction_free_energy_at_1_bar_kJ_mol": {"100 °C": 39.2, "200 °C": 38.5, "300 °C": 37.7, "400 °C": 37.0}, "paths": [{"whole_spin": "singlet", "tries": 64, "path": "The lowest found. A lower one may exist.", "stages": [{"no_barrier": "On the potential the free reactants can fall together into an intermediate with both the old and the new bonds with no barrier. ωB97X-D3(BJ) single points at 26 places on that approach, from +2 to -162 kJ/mol over those molecules in their lowest spins, show none over 4 kJ/mol, though one between two of them wouldn't show, and that functional and basis tend to bind more than ωB97M-V does."}, {"no_barrier": "On the potential the free products can fall together into an intermediate with both the old and the new bonds with no barrier. ωB97X-D3(BJ) single points at 23 places on that approach, from +2 to -200 kJ/mol over those molecules in their lowest spins, show none over 4 kJ/mol, though one between two of them wouldn't show, and that functional and basis tend to bind more than ωB97M-V does."}], "lowest_complexes_found": [{"what": "the products' complex", "enthalpy_over_the_free_reactants_at_298_K_kJ_mol": {"ωB97M-V": -177.6, "PW6B95-D3(BJ)": -179.2, "PBE0-D3(BJ)": -174.5, "r²SCAN-D4": -188.3, "range": "13.8 kJ/mol, 8% of their mean size", "signs": "agree"}, "entropy_at_298_K_J_mol_K": -168.9, "parting": ["Al–F 1.77 Å, order 0.71", "In–C 4.63 Å, order 0.00"], "forming": ["Al–C 1.93 Å, order 1.11", "In–F 2.23 Å, order 0.25"], "other_bonds_between_the_two": ["F–In 2.23 Å, order 0.25"], "charge_on_the_first_reactants_atoms_e": -0.28}, {"what": "an intermediate with both the old and the new bonds", "enthalpy_over_the_free_reactants_at_298_K_kJ_mol": {"ωB97M-V": -131.2, "PW6B95-D3(BJ)": -133.9, "PBE0-D3(BJ)": -132.7, "r²SCAN-D4": -144.2, "range": "13.0 kJ/mol, 10% of their mean size", "signs": "agree"}, "entropy_at_298_K_J_mol_K": -172.7, "parting": ["Al–F 1.75 Å, order 0.75", "In–C 2.47 Å, order 0.38"], "forming": ["Al–C 2.04 Å, order 0.78", "In–F 2.22 Å, order 0.23"], "charge_on_the_first_reactants_atoms_e": -0.34}]}], "rates": {"no_saddle": "The methods enter only by the reaction's free energy, so their agreement says nothing of the rate's error.", "°C": [100, 200, 300, 400], "log10_rate_constant_cm3_per_molecule_and_s": {"ωB97M-V": [-15.0, -13.7, -12.9, -12.3], "PW6B95-D3(BJ)": [-14.6, -13.4, -12.6, -12.0], "PBE0-D3(BJ)": [-14.7, -13.4, -12.6, -12.1], "r²SCAN-D4": [-14.5, -13.3, -12.5, -12.0], "CCSD(T)": [-16.8, -15.2, -14.1, -13.3], "range": [2.3, 1.9, 1.6, 1.3]}, "ωB97M-V_log10_chance_per_collision": [-5.5, -4.2, -3.4, -2.9], "ωB97M-V_limited_at_300_°C_by": "the products' parting, so this is only a ceiling, and the need to line up can make the real rate far lower"}, "doubts": ["Some of these results are doubtful; see the notes after them."], "notes_on_the_results": {"doubts": ["At 100 °C and 1 bar a complex's free energy in ωB97M-V is 114 kJ/mol under both the free reactants' and the products'. So once collisions have cooled it the pair can be held there, and the products may come far more slowly than this rate, which counts only free reactants."]}, "run_times": ["search over shapes, conformers and spins, with the learned potential OrbMol-v2, 4 runs (4 to 13 atoms): 13 to 17 s each on 4 vCPUs (AMD EPYC, Intel Xeon).", "ωB97X-D3(BJ) relaxations and vibrations, and single points in four functionals, in PySCF, 4 runs (4 to 13 atoms): 55 to 356 s each on 4 vCPUs (AMD EPYC, Intel Xeon).", "search for a reaction's path, with the learned potential OrbMol-v2 (17 atoms): 330 s on 16 vCPUs (AMD EPYC).", "ωB97X-D3(BJ) single points along a path, in PySCF, 2 runs (17 atoms): 414 to 515 s each on 8 vCPUs (AMD EPYC).", "ωB97X-D3(BJ) relaxation of a complex, its vibrations, and single points in four functionals, in PySCF, 2 runs (17 atoms): 828 to 936 s each on 8 vCPUs (AMD EPYC).", "CCSD(T) in a triple-zeta basis, and MP2 in that and a quadruple-zeta one, in PySCF, 2 runs (4 to 7 atoms): 43 to 162 s each on 4 vCPUs (AMD EPYC).", "CCSD(T) in a triple-zeta basis, and MP2 in that and a quadruple-zeta one, in PySCF, 2 runs (10 to 13 atoms): 203 to 517 s each on 8 vCPUs (AMD EPYC)."]}